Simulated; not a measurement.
{"formula": "Sc2Au3In5", "space_group": "Cmc2_1", "property": "Bader charges", "method": {"name": "r²SCAN, with Bader's analysis of the density", "program": "our DFT code", "known_error": "In our tests on over 100 crystals, our DFT code's and VASP's mean charges of an element differed by 0.01 e in the median, and by about 0.3 e at most, in perchlorates, where our DFT code's match a calculation with all the electrons."}, "notes": ["Sites are numbered by element in the order of the structure's list, and are given only where an element's atoms differ by 0.05 e or more.", "A Bader charge is not an oxidation state: in a salt it's usually smaller, and in an alloy it also counts how the atoms share the space.", "Our own script averages the atoms' charges, and gives any maximum of the density on a bond between two like atoms of a non-metal or metalloid to those atoms.", "Electrons between the atoms, as in an electride, count as an atom's unless the density has a maximum there.", "The values leave out spin–orbit coupling."], "structure": {"cell": {"a": 4.374, "b": 26.558, "c": 7.441}, "sites": [["Sc", "4a", 0, 0.023, 0], ["Sc", "4a", 0, 0.3245, 0.0667], ["Au", "4a", 0, 0.1081, 0.7652], ["Au", "4a", 0, 0.2746, 0.565], ["Au", "4a", 0, 0.4573, 0.7664], ["In", "4a", 0, 0.0978, 0.3831], ["In", "4a", 0, 0.2041, 0.2806], ["In", "4a", 0, 0.2075, 0.8507], ["In", "4a", 0, 0.381, 0.51], ["In", "4a", 0, 0.4471, 0.1488]], "relaxed_in": "r²SCAN", "starting_structure": "a guess, made by putting other elements into a known structure and scaling its cell"}, "values": {"mean_charges_e": {"Sc": 1.56, "Au": -1.45, "In": 0.24}, "charges_of_unlike_sites_e": {"Sc1": 1.62, "Sc2": 1.5, "Au1": -1.52, "Au2": -1.3, "Au3": -1.52, "In1": 0.11, "In2": 0.09, "In3": 0.31, "In4": 0.49, "In5": 0.22}, "mean_basin_volumes_Å3": {"Sc": 13.3, "Au": 27.1, "In": 21.7}}, "ground_state": {"method": "r²SCAN", "program": "our DFT code", "energy_above_hull_meV_per_atom": 71, "magnetic_order": "none"}, "run_times": {"this_property": ["Our DFT code, r²SCAN single point with Bader charges (20 atoms, 288 k-points): 84 s on 16 vCPUs (Intel Xeon)."]}}